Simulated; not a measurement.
{"material": "Ccce AuSn₄(010) on Fm-3m GeTe(100)", "family": "metals on semiconductors and insulators", "design": {"substrate": "GeTe Fm-3m", "film": "AuSn4", "fit": 1}, "method": "One abrupt interface between two stoichiometric slabs in vacuum, at 0 K, with the film strained to the substrate. Indices are on the axes of each space group's standard setting. Each crystal was relaxed beforehand in r²SCAN+rVV10 in VASP. The learned potential PET-MAD ranked its faces and endings, and with D3 chose the arrangement, and but for magnetic metals and some other magnets set the film's thinning and inner displacements and each slab's far face, which DFT holds as they are. r²SCAN+rVV10 in our DFT code (PAW, 480 eV, dipole correction) relaxed up to 6 Å on each side of the interface, and the same atoms of each slab alone, for up to three pairs of endings. The values are those of the pair with the highest work of separation less the cost of its two cuts, which is the potential's less what the bare slabs gain in DFT. Band edges are those of the unstrained bulk crystals in HSE06, plus any spin–orbit shift from r²SCAN in VASP, lined up by the atoms' potentials in each slab's middle, and followed to the interface along any field there.", "check_against_measurements": {"summary": "The barriers were compared with published measurements on 249 pairs, whatever face was measured and with a pair's two barriers related by its measured gap, and were 0.45 eV off for electrons and 0.53 for holes (root mean square), with the largest misses on wide gaps. Their differences between two substrates under one metal beat predicting none, though for electrons only narrowly without the gaps of over 5 eV, but those between two metals on one substrate didn't: they were 0.44 eV off against 0.38, though 70% of those measured at 0.2 eV or more had the right sign. The works were compared with those of 62 pairs, mostly from liquid drops on ceramics or glass and then raised by 28% (the median by which the solid metals' calculated surface energies exceed their liquids' measured surface tensions), and were 0.76 J/m² too high on average, most of all on nitrides, SiC and diamond, and their differences were worse than predicting none (1.04 against 0.54 J/m²). The dipole is unchecked. Where two metals' barriers were calculated to differ by 0.65 eV or more, the measured difference was typically a third of that, so a ranking of metals is the calculation's, and may not hold in real contacts. The 25 electron barriers that were calculated at 0.6 eV or less, with 1.5 eV or more for holes, were 0.5 eV too low on average. About a fifth of the library was added after this comparison: most of its magnets, ordered alloys and semimetals, every crystal of over 24 atoms, and those with Pr, Nd or a noble gas. Eleven electron barriers with those metals, seven of them Cr's, were then 0.77 eV off, or 0.43 without Cr on BN, which was 2.2 eV too low. Three more were stopped unfinished.", "properties": {"electron barrier": {"bar": "missed, with an error in a change of substrate of 0.63 eV, against a bar of 0.40 and 1.31 for predicting no change", "least_change_taken_as_resolved": "0.65 eV"}, "hole barrier": {"bar": "missed, with an error in a change of substrate of 0.80 eV, against a bar of 0.40 and 1.71 for predicting no change", "least_change_taken_as_resolved": "0.8 eV"}}, "failed": {"a barrier's change between two metals on one substrate": "an error of 0.44 eV, against a bar of 0.40 and 0.38 for predicting no change", "work of separation": "an error in a change of 1.04 J/m², against a bar of 0.45 and 0.54 for predicting no change"}}, "known_limit": "Against measurements of liquid metals on crystals with a gap, this method's works of separation did worse than predicting no change. They are those of ideal, clean faces, and can be many times the measured ones, above all on diamond, SiC and nitrides. Our DFT code often warns that a k-mesh, which is shifted off Γ, lacks the crystal's symmetry. For 107 bulk crystals with that warning, the HSE06 gaps were within 0.1 eV of VASP's. Its effect on the slabs is untested.", "warnings": ["Spin–orbit coupling may close or invert GeTe's gap, which these edges don't allow for, so they may be out by a few tenths of an eV.", "Nothing tests how far the two crystals would react in time, or whether this interface could be grown. Other faces, endings or oxygen contents can give very different values."], "caution": "Some of these results are doubtful; see the notes after them.", "substrate": {"formula": "GeTe", "space_group": "Fm-3m", "lattice_lengths_A": [5.945, 5.945, 5.945], "face": "(100)", "cells_in_the_ending": 1, "outer_planes_before_relaxing": "GeTe, GeTe at 3.0 Å", "on_the_relaxed_bare_face": "each element's outermost atom lies at a depth of 0.0 Å for Te and 0.2 Å for Ge", "hse06_gap_eV": 0.28, "r2scan_rvv10_gap_without_spin_orbit_coupling_eV": 0.12, "spin_orbit_coupling_included": true, "bare_ionisation_energy_eV": 4.32, "bare_electron_affinity_eV": 4.04}, "film": {"formula": "AuSn4", "space_group": "Ccce", "lattice_lengths_A": [6.533, 11.803, 6.516], "face": "(010)", "cells_in_the_ending": 1, "outer_planes_before_relaxing": "Au, Sn₄ at 1.5 Å (the cut goes through a plane of Au₂, and leaves it partly filled, with Au)", "on_the_relaxed_bare_face": "each element's outermost atom lies at a depth of 0.0 Å for Au and 0.3 Å for Sn", "note": "The lattice lengths are the unstrained crystal's, and the bare levels the strained film's.", "bare_work_function_eV": 4.44}, "fit": "2 cells of AuSn₄(010) on 5 of GeTe(100), with [10-1] along [01-3], in 88.3 Å² and 120 atoms; the film is strained by +2.0% and +1.7% in the plane and −2.0% along its normal", "values": {"electron_barrier_eV": 0.43, "hole_barrier_eV": -0.15, "work_of_separation_J_per_m2": 0.55, "shortest_distance_across_A": 2.72, "interface_dipole_eV": -0.03}, "standard_errors": {"electron_barrier_eV": 0.2, "hole_barrier_eV": 0.2, "interface_dipole_eV": 0.2}, "definitions": {"electron_barrier_eV": "The substrate's conduction edge less the Fermi level.", "hole_barrier_eV": "The Fermi level less the substrate's valence edge.", "work_of_separation_J_per_m2": "The energy to part the interface into two relaxed slabs, with the film still strained.", "shortest_distance_across_A": "The shortest distance between an atom of the substrate and one of the film.", "interface_dipole_eV": "How far joining raises the film's levels against the substrate's, from where a common vacuum level puts them.", "standard_errors": "Rough allowances for tied endings, a field in a slab, charge in r²SCAN's bands or a semimetal's gap on the k-mesh. They aren't statistical, and leave out the method's own error."}, "search": ["the learned potential PET-MAD, with D3's dispersion, relaxed 32 placings, and has a work of separation of 0.57 J/m² for this one", "GeTe ends, before relaxing and in one cell of its face, in GeTe, GeTe at 3.0 Å", "AuSn₄ ends, before relaxing and in one cell of its face, in Au, Sn₄ at 1.5 Å (the cut goes through a plane of Au₂, and leaves it partly filled, with Au)"], "other_endings": [], "bonding": "shortest distance across 2.72 Å (Au–Ge, the film's atom first); contacts within 1.17 times their covalent radii and 0.7 Å of both atoms' shortest: Au–Ge 1.1 per nm² at 2.72 Å, Au–Te 1.1 per nm² at 2.96 Å", "structure": {"cell_A": [[4.204, 8.407, 0.0], [-8.407, 4.204, 0.0], [0.0, 0.0, 46.08]], "symbols": "Ge Te Ge Te Ge Te Ge Te Ge Te Ge Te Ge Te Ge Te Ge Te Ge Te Ge Te Ge Te Ge Te Ge Te Ge Te Ge Te Ge Te Ge Te Ge Te Ge Te Ge Te Ge Te Ge Te Ge Te Ge Te Ge Te Ge Te Ge Te Ge Te Ge Te Ge Te Ge Te Ge Te Ge Te Ge Te Ge Te Ge Te Ge Te Ge Te Ge Te Au Sn Sn Sn Sn Sn Sn Sn Sn Au Au Sn Sn Sn Sn Sn Sn Sn Sn Au Au Sn Sn Sn Sn Sn Sn Sn Sn Au Au Sn Sn Sn Sn Sn Sn Sn Sn Au", "substrate_atoms": 80, "positions_from_the_learned_potential_A": [[-2.1, 6.47, 6.69], [-4.2, 4.08, 6.52], [-4.21, 4.3, 9.35], [-2.1, 6.2, 9.47], [-2.1, 6.31, 12.5], [-4.2, 4.2, 12.5], [-4.2, 4.2, 15.47], [-2.1, 6.31, 15.47], [-2.1, 6.31, 18.44], [-4.2, 4.2, 18.44], [-4.2, 4.2, 21.41], [-2.1, 6.31, 21.41], [-2.09, 6.47, 24.45], [-4.2, 4.15, 24.42], [-4.2, 4.53, 27.47], [-2.07, 6.31, 27.28], [-2.1, 10.68, 6.69], [-4.2, 8.29, 6.52], [-4.21, 8.5, 9.35], [-2.1, 10.41, 9.47], [-2.1, 10.51, 12.5], [-4.2, 8.41, 12.5], [-4.2, 8.41, 15.47], [-2.1, 10.51, 15.47], [-2.1, 10.51, 18.44], [-4.2, 8.41, 18.44], [-4.2, 8.41, 21.41], [-2.1, 10.51, 21.41], [-2.09, 10.66, 24.45], [-4.2, 8.35, 24.42], [-4.24, 8.69, 27.43], [-2.12, 10.51, 27.29], [-6.3, 6.47, 6.69], [-4.2, 12.49, 6.52], [-0.0, 0.09, 9.35], [-6.3, 6.2, 9.47], [-6.31, 6.31, 12.5], [0.0, 0.0, 12.5], [0.0, 0.0, 15.47], [-6.31, 6.31, 15.47], [-6.31, 6.31, 18.44], [0.0, 0.0, 18.44], [0.0, 0.0, 21.41], [-6.31, 6.31, 21.41], [-6.3, 6.46, 24.42], [-4.2, 12.55, 24.42], [0.05, 0.27, 27.39], [-6.31, 6.34, 27.21], [2.1, 6.47, 6.69], [0.0, 4.08, 6.52], [-0.0, 4.3, 9.35], [2.1, 6.2, 9.47], [2.1, 6.31, 12.5], [0.0, 4.2, 12.5], [0.0, 4.2, 15.47], [2.1, 6.31, 15.47], [2.1, 6.31, 18.44], [0.0, 4.2, 18.44], [0.0, 4.2, 21.41], [2.1, 6.31, 21.41], [2.08, 6.46, 24.46], [-0.0, 4.14, 24.4], [-0.01, 4.42, 27.4], [2.08, 6.31, 27.3], [-2.1, 2.27, 6.69], [0.0, 8.29, 6.52], [-0.0, 8.5, 9.35], [-2.1, 2.0, 9.47], [-2.1, 2.1, 12.5], [0.0, 8.41, 12.5], [0.0, 8.41, 15.47], [-2.1, 2.1, 15.47], [-2.1, 2.1, 18.44], [0.0, 8.41, 18.44], [0.0, 8.41, 21.41], [-2.1, 2.1, 21.41], [-2.11, 2.25, 24.45], [0.0, 8.36, 24.41], [0.01, 8.69, 27.56], [-2.08, 2.1, 27.27], [-2.05, 4.4, 39.56], [0.31, 3.22, 39.22], [-4.42, 5.59, 39.23], [-7.17, 4.67, 39.27], [-5.35, 8.34, 39.29], [-0.68, 3.73, 36.42], [-3.43, 5.1, 36.43], [-6.93, 5.16, 36.39], [-5.57, 7.89, 36.4], [-3.1, 7.57, 34.92], [-5.2, 3.36, 34.91], [-3.5, 12.1, 33.38], [-4.81, 9.34, 33.38], [0.75, 3.04, 33.31], [-4.9, 5.81, 33.36], [-7.69, 4.25, 30.42], [-4.88, 8.82, 30.41], [-0.18, 3.77, 30.34], [-3.98, 5.16, 30.49], [-6.3, 6.55, 30.42], [-4.16, 10.71, 39.56], [-1.79, 9.52, 39.22], [1.88, 7.7, 39.23], [-0.86, 6.78, 39.27], [-3.25, 2.03, 39.29], [-2.78, 10.04, 36.42], [2.87, 7.21, 36.43], [-0.63, 7.26, 36.39], [0.73, 9.99, 36.4], [-1.0, 1.26, 34.92], [1.1, 5.46, 34.91], [-1.37, 5.77, 33.5], [-2.72, 3.08, 33.5], [-1.32, 9.31, 33.43], [1.42, 7.92, 33.43], [-1.35, 6.41, 30.64], [-2.78, 2.51, 30.63], [-2.25, 10.03, 30.65], [2.29, 7.26, 30.64], [0.03, 8.66, 30.2]], "relaxed_positions_A": [[-2.1, 6.47, 6.69], [-4.2, 4.08, 6.52], [-4.21, 4.3, 9.35], [-2.1, 6.2, 9.47], [-2.1, 6.31, 12.5], [-4.2, 4.2, 12.5], [-4.2, 4.2, 15.47], [-2.1, 6.31, 15.47], [-2.1, 6.31, 18.44], [-4.2, 4.2, 18.44], [-4.2, 4.2, 21.41], [-2.1, 6.31, 21.41], [-2.08, 6.49, 24.48], [-4.19, 4.2, 24.47], [-4.18, 4.46, 27.35], [-2.09, 6.33, 27.34], [-2.1, 10.68, 6.69], [-4.2, 8.29, 6.52], [-4.21, 8.5, 9.35], [-2.1, 10.41, 9.47], [-2.1, 10.51, 12.5], [-4.2, 8.41, 12.5], [-4.2, 8.41, 15.47], [-2.1, 10.51, 15.47], [-2.1, 10.51, 18.44], [-4.2, 8.41, 18.44], [-4.2, 8.41, 21.41], [-2.1, 10.51, 21.41], [-2.08, 10.65, 24.49], [-4.21, 8.42, 24.46], [-4.21, 8.68, 27.41], [-2.1, 10.54, 27.35], [-6.3, 6.47, 6.69], [-4.2, 12.49, 6.52], [-0.0, 0.09, 9.35], [-6.3, 6.2, 9.47], [-6.31, 6.31, 12.5], [0.0, 0.0, 12.5], [0.0, 0.0, 15.47], [-6.31, 6.31, 15.47], [-6.31, 6.31, 18.44], [0.0, 0.0, 18.44], [0.0, 0.0, 21.41], [-6.31, 6.31, 21.41], [-6.3, 6.48, 24.42], [-4.2, 12.61, 24.47], [0.06, 0.25, 27.38], [-6.28, 6.34, 27.25], [2.1, 6.47, 6.69], [0.0, 4.08, 6.52], [-0.0, 4.3, 9.35], [2.1, 6.2, 9.47], [2.1, 6.31, 12.5], [0.0, 4.2, 12.5], [0.0, 4.2, 15.47], [2.1, 6.31, 15.47], [2.1, 6.31, 18.44], [0.0, 4.2, 18.44], [0.0, 4.2, 21.41], [2.1, 6.31, 21.41], [2.1, 6.48, 24.51], [-0.0, 4.21, 24.45], [0.01, 4.43, 27.37], [2.09, 6.34, 27.36], [-2.1, 2.27, 6.69], [0.0, 8.29, 6.52], [-0.0, 8.5, 9.35], [-2.1, 2.0, 9.47], [-2.1, 2.1, 12.5], [0.0, 8.41, 12.5], [0.0, 8.41, 15.47], [-2.1, 2.1, 15.47], [-2.1, 2.1, 18.44], [0.0, 8.41, 18.44], [0.0, 8.41, 21.41], [-2.1, 2.1, 21.41], [-2.09, 2.25, 24.49], [0.0, 8.42, 24.48], [0.02, 8.67, 27.52], [-2.08, 2.12, 27.35], [-2.07, 4.4, 39.67], [0.3, 3.21, 39.32], [-4.44, 5.59, 39.34], [-7.19, 4.67, 39.37], [-5.37, 8.34, 39.39], [-0.7, 3.73, 36.52], [-3.45, 5.1, 36.53], [-6.95, 5.16, 36.49], [-5.59, 7.89, 36.5], [-3.12, 7.56, 35.03], [-5.22, 3.36, 35.02], [-3.52, 12.08, 33.51], [-4.82, 9.34, 33.5], [0.76, 3.01, 33.49], [-4.91, 5.81, 33.53], [-7.59, 4.16, 30.55], [-5.01, 8.84, 30.54], [-0.21, 3.57, 30.62], [-3.96, 5.26, 30.7], [-6.29, 6.5, 30.21], [-4.17, 10.71, 39.67], [-1.81, 9.52, 39.32], [1.86, 7.69, 39.34], [-0.88, 6.77, 39.37], [-3.26, 2.03, 39.39], [-2.8, 10.03, 36.52], [2.86, 7.2, 36.53], [-0.65, 7.26, 36.49], [0.72, 9.99, 36.5], [-1.02, 1.26, 35.03], [1.08, 5.46, 35.02], [-1.39, 5.76, 33.56], [-2.75, 3.07, 33.56], [-1.33, 9.3, 33.55], [1.38, 7.93, 33.55], [-1.25, 6.28, 30.62], [-2.92, 2.55, 30.63], [-2.32, 9.88, 30.71], [2.34, 7.33, 30.73], [0.02, 8.62, 30.24]], "largest_force_eV_per_A": 0.037}, "notes_on_the_results": {"warnings": ["The Fermi level has reached r²SCAN's own valence band, whose carriers hold it back, so the barriers are less sure. The edges are read just behind the relaxed atoms.", "A negative barrier's size isn't reliable, since the edges were corrected after the charge had settled, and the k-mesh misses the band's extremum. It means that there is little or no barrier, and that the other is about the gap."]}, "run_times": ["structure search with the learned potential PET-MAD and D3 (120 atoms): 196 s on 16 vCPUs (AMD EPYC).", "r²SCAN+rVV10 potentials and edges of a bulk crystal in our DFT code (2 atoms): 3 s on 16 vCPUs (AMD EPYC).", "HSE06 band edges of a bulk crystal in our DFT code (2 atoms): 5 s on 16 vCPUs (AMD EPYC).", "r²SCAN+rVV10 relaxation of a slab in our DFT code, 3 runs (40 to 120 atoms): 31 to 464 s each on 16 vCPUs (AMD EPYC, Intel Xeon).", "r²SCAN+rVV10 single point of a slab in our DFT code (120 atoms): 267 s on 60 vCPUs (Intel Xeon).", "r²SCAN+rVV10 single point of a slab in our DFT code, 2 runs (40 to 80 atoms): 40 to 112 s each on 16 vCPUs (AMD EPYC)."]}